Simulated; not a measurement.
{"title": "Ordered monolayers of R–SH (R = butyl) on bare ZrN(100)", "method": "Plane-wave PAW DFT in VASP 6.6.1, at 0 K with no vibrations. rev-vdW-DF2 relaxed the structures, and r²SCAN+rVV10, optB88-vdW and BEEF-vdW are single points on those. The three vdW-DFs use VASP's recommended PAW datasets at 500 eV, and r²SCAN+rVV10 harder ones at 600 eV. The single points have real-space projectors, a dipole correction and on a metal a finer mesh of k-points than the relaxations. Smearing is Gaussian, of 0.15 eV on a metal and otherwise 0.03, and energies are extrapolated to none. At each density, rigid molecules with extended chains were packed from random starts, the learned potential PET-MAD-S with D3 relaxed and varied the best of those, and DFT relaxed the lowest few. The free molecule is the lowest of up to four conformers, with its chain extended. Where a layer seemed to lie too high it had a further start, which was built from a like layer with another tail or on a like face, or came from a longer search on the potential.", "known_errors": "This kind of calculation missed our marks against measured monolayers, each of which was compared at its measured density, or else at the one with the lowest energy per molecule. For 33 layers the change of work function was off by 0.5 to 0.6 eV (69 to 87%, by the functional), mostly too negative, which is about as poor as guessing one value. Only 8 of those were measured from a clean face, and there rev-vdW-DF2 was off by 0.4 eV (56%). The tilts of 22 were off by 23° (109%), mostly too large. The thicknesses of 13 were off by 18%, and the densities of 18 by 19%, both mostly too small. The energies are unchecked. A second, harder search of 55 random layers found a packing over 0.1 eV lower for 3 of them, by up to 0.3 eV (16%). It moved their changes of work function, which depend strongly on the packing, by about 0.14 eV (12%) on average, and by up to 1.6 eV. Finer k-points moved 16 layers' energies by at most 0.02 eV (0.3% on average). The layer is a perfect crystal with at most three molecules in its cell, on a flat face. So small a cell can space the heads unevenly, which overstates a layer's crowding. A real layer has disordered chains, domains and pinholes, and may rebuild the face, as thiolates do on Cu, Ag and Au by binding adatoms. The search started from the stated form of the head, with acidic protons free to move, so another form may be lower. No barrier to forming the layer, or to its falling apart, was calculated. The energies leave out the entropy that a gas loses on binding, and any solvent, so they don't by themselves say which density forms. ", "face": {"name": "bare ZrN(100)", "made": "The slab was cut from the bulk crystal, with 4 atomic layers. The lowest 2 are held at the bulk's places. It keeps the lattice constants of r²SCAN+rVV10, and was relaxed again in each layer's own cell.", "known_error": "This slab is thin: with four more planes, one layer's change of work function went from 0.13 to 0.28 eV, and the energy moved by at most 0.05 eV (4%)."}, "molecule": {"formula": "C₄H₁₀S", "smiles": "SCCCC", "R": "butyl"}, "equation": "R–SH → RS* + ½ H₂", "notation": "* marks what is on the face, and a negative energy is downhill from the clean face and the gas. A tilt is from the face's normal, and the thickness runs from the clean face's highest atom to each molecule's highest, both other than H, and is averaged over the cell's molecules. The change of work function is that of the vacuum level over the face, against that under the slab.", "layers": [{"molecules_per_nm²": 4.77, "area_per_molecule_Å²": 21.0, "molecules_in_the_cell": 1, "k_points": "9×9", "energy_of_the_equation_per_molecule_eV": {"rev-vdW-DF2": -2.14, "r²SCAN+rVV10": -2.33, "optB88-vdW": -2.37, "BEEF-vdW": -1.86}, "energy_per_area_in_rev-vdW-DF2_eV_per_nm²": -10.2, "change_of_work_function_eV": {"rev-vdW-DF2": 0.87, "r²SCAN+rVV10": 1.05, "optB88-vdW": 0.94, "BEEF-vdW": 0.97}, "work_function_of_the_clean_slab_eV": {"rev-vdW-DF2": 2.74, "r²SCAN+rVV10": 2.28, "optB88-vdW": 2.71, "BEEF-vdW": 2.72}, "tilt_of_each_tail_degrees": [29], "thickness_Å": 6.7, "gauche_bonds_within_the_cell's_tails": 0, "each_molecule's_bonds_to_the_face_Å": ["S–Zr 2.72, S–Zr 2.74"], "packings_relaxed_with_the_potential": 50, "DFT's_other_packings_above_it_eV_per_molecule": [0.0, 0.02]}, {"molecules_per_nm²": 3.82, "area_per_molecule_Å²": 26.2, "molecules_in_the_cell": 2, "k_points": "4×9", "energy_of_the_equation_per_molecule_eV": {"rev-vdW-DF2": -2.14, "r²SCAN+rVV10": -2.35, "optB88-vdW": -2.37, "BEEF-vdW": -1.86}, "energy_per_area_in_rev-vdW-DF2_eV_per_nm²": -8.2, "change_of_work_function_eV": {"rev-vdW-DF2": 0.91, "r²SCAN+rVV10": 1.08, "optB88-vdW": 0.96, "BEEF-vdW": 0.99}, "work_function_of_the_clean_slab_eV": {"rev-vdW-DF2": 2.73, "r²SCAN+rVV10": 2.29, "optB88-vdW": 2.71, "BEEF-vdW": 2.71}, "tilt_of_each_tail_degrees": [43, 57], "thickness_Å": 5.6, "gauche_bonds_within_the_cell's_tails": 0, "each_molecule's_bonds_to_the_face_Å": ["S–Zr 2.73, S–Zr 2.74", "S–Zr 2.72, S–Zr 2.78"], "packings_relaxed_with_the_potential": 73, "DFT's_other_packings_above_it_eV_per_molecule": [0.0, 0.03, 0.1]}, {"molecules_per_nm²": 3.18, "area_per_molecule_Å²": 31.4, "molecules_in_the_cell": 1, "k_points": "6×10", "energy_of_the_equation_per_molecule_eV": {"rev-vdW-DF2": -2.15, "r²SCAN+rVV10": -2.37, "optB88-vdW": -2.37, "BEEF-vdW": -1.82}, "energy_per_area_in_rev-vdW-DF2_eV_per_nm²": -6.8, "change_of_work_function_eV": {"rev-vdW-DF2": 0.76, "r²SCAN+rVV10": 0.91, "optB88-vdW": 0.82, "BEEF-vdW": 0.82}, "work_function_of_the_clean_slab_eV": {"rev-vdW-DF2": 2.73, "r²SCAN+rVV10": 2.28, "optB88-vdW": 2.7, "BEEF-vdW": 2.71}, "tilt_of_each_tail_degrees": [66], "thickness_Å": 4.6, "gauche_bonds_within_the_cell's_tails": 0, "each_molecule's_bonds_to_the_face_Å": ["S–Zr 2.72, S–Zr 2.78"], "packings_relaxed_with_the_potential": 55, "DFT's_other_packings_above_it_eV_per_molecule": [0.05, 0.05]}], "between_the_densities": {"molecules_per_nm²_with_the_lowest_energy_per_molecule": {"rev-vdW-DF2": 3.18, "r²SCAN+rVV10": 3.18, "optB88-vdW": 3.18, "BEEF-vdW": 3.82}, "one_density_is_within_0.05_eV_of_the_lowest_in_every_method": true, "energy_of_each_added_molecule_eV": {"from 3.18 to 3.82 per nm²": {"rev-vdW-DF2": -2.1, "r²SCAN+rVV10": -2.3, "optB88-vdW": -2.4, "BEEF-vdW": -2.1}, "from 3.82 to 4.77 per nm²": {"rev-vdW-DF2": -2.1, "r²SCAN+rVV10": -2.2, "optB88-vdW": -2.4, "BEEF-vdW": -1.9}}, "note": "An added molecule's energy is a small difference between two layers, which magnifies their errors several times."}, "structure_of_one_layer": {"molecules_per_nm²": 4.77, "cell_Å": [[4.488, 0.898, 0.0], [-0.898, 4.488, 0.0], [0.0, 0.0, 30.0]], "atoms_Å": ["Zr -0.45 2.24 1.00 held", "N 1.80 2.69 1.00 held", "Zr 1.80 2.69 3.29 held", "N -0.45 2.24 3.29 held", "Zr -0.46 2.25 5.59", "N 1.78 2.68 5.67", "Zr 1.79 2.68 7.92", "N 2.32 0.40 7.79", "Zr 2.24 0.45 1.00 held", "N 0.00 0.00 1.00 held", "Zr 0.00 0.00 3.29 held", "N 2.24 0.45 3.29 held", "Zr 2.25 0.44 5.58", "N 0.01 0.01 5.66", "Zr 0.01 0.01 7.92", "N -0.52 2.30 7.82", "S 1.11 1.18 10.12", "C -0.12 1.97 11.22", "C 0.55 2.67 12.39", "C -0.46 3.19 13.43", "C 0.22 3.87 14.62", "H -0.81 1.18 11.57", "H -0.73 2.68 10.63", "H 1.25 1.97 12.88", "H 1.15 3.52 12.01", "H -1.16 3.89 12.94", "H -1.07 2.34 13.79", "H 0.88 3.16 15.15", "H -0.52 4.25 15.34", "H 0.84 4.72 14.29"]}, "run_times": ["rev-vdW-DF2 relaxation of a molecule in VASP, with the learned potential PET-MAD-S choosing the steps, 2 runs (15 atoms): 190 to 277 s each on 32 vCPUs (AMD EPYC).", "single points of a molecule in VASP, in rev-vdW-DF2, optB88-vdW, BEEF-vdW (15 atoms): 207 s on 32 vCPUs (Intel Xeon).", "single points of a molecule in VASP, in r²SCAN+rVV10 (15 atoms): 176 s on 32 vCPUs (Intel Xeon).", "rev-vdW-DF2 relaxation of a molecule in VASP, with the learned potential PET-MAD-S choosing the steps (2 atoms): 160 s on 8 vCPUs (AMD EPYC).", "single points of a molecule in VASP, in rev-vdW-DF2, optB88-vdW, BEEF-vdW (2 atoms): 206 s on 8 vCPUs (AMD EPYC).", "single points of a molecule in VASP, in r²SCAN+rVV10 (2 atoms): 183 s on 8 vCPUs (AMD EPYC).", "search over packings with the learned potential PET-MAD-S and D3, 2 runs (30 to 38 atoms): 83 to 140 s each on 16 vCPUs (AMD EPYC).", "rev-vdW-DF2 relaxation in VASP, with the learned potential PET-MAD-S choosing the steps, 13 runs (16 to 40 atoms): 316 to 1,466 s each on 16 vCPUs (AMD EPYC, Intel Xeon).", "single points in VASP, in rev-vdW-DF2, optB88-vdW, BEEF-vdW, 6 runs (16 to 40 atoms): 914 to 2,790 s each on 16 vCPUs (AMD EPYC, Intel Xeon).", "single points in VASP, in r²SCAN+rVV10, 6 runs (16 to 68 atoms): 1,009 to 1,918 s each on 32 vCPUs (AMD EPYC, Intel Xeon).", "single points in VASP, in rev-vdW-DF2, with spin, 2 runs (30 to 38 atoms): 529 to 673 s each on 16 vCPUs (AMD EPYC, Intel Xeon).", "search over packings with the learned potential PET-MAD-S and D3 (68 atoms): 352 s on 32 vCPUs (AMD EPYC).", "rev-vdW-DF2 relaxation in VASP, with the learned potential PET-MAD-S choosing the steps, 4 runs (68 atoms): 526 to 2,532 s each on 32 vCPUs (AMD EPYC, Intel Xeon).", "single points in VASP, in rev-vdW-DF2, optB88-vdW, BEEF-vdW, 2 runs (68 atoms): 1,436 to 1,468 s each on 32 vCPUs (Intel Xeon).", "single points in VASP, in rev-vdW-DF2, with spin (68 atoms): 427 s on 32 vCPUs (Intel Xeon)."]}